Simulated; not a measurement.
{"series": "Single impacts of Kr at 50 eV on monoclinic HfO₂(-111), along the normal, aimed at point 1 of an evenly scattered sequence", "what_changes": "the surface's ending or coverage, and with it the atoms at the aim", "about": "These values are gathered from the members' own records, and the series may have further members that aren't given here. A pair of members is compared in the methods that have both. The methods disagree on it if two put it in opposite orders, each by more than any stated margin, and it's otherwise too close to tell if one is within that margin. Signs are counted likewise. A percentage is null where the mean size is within the margin. Agreement between methods doesn't show that they're right.", "quantities": [{"quantity": "the share of its energy that the projectile takes away, in %", "methods_and_checks": ["Each value is from one trajectory of a neutral atom into a slab at rest, by Born–Oppenheimer dynamics in VASP in the functional that is named. It hasn't been checked against measurements. The periodic cells are small, which can change what leaves and the damage. Such cells were tested against much larger ones with Ar, on a learned potential. Where either cell lost an atom off its top, both lost as many in about 70%. The counts of broken bonds differed by 28% of their mean. Bonds are judged by distance."], "members": [{"member": "bare monoclinic HfO₂(-111)", "note": "In r²SCAN: The Kr is reflected, and keeps 2.10 eV (4.2% of its energy). Nothing else leaves within 561 fs. Once relaxed, atoms of the slab that have moved by over 1 Å: 1 Hf and 4 O (the deepest began 5.6 Å beneath the host's top), of which 2 took a like atom's place. The furthest move is 3.89 Å. Bonds between its remaining atoms that are broken: 9 Hf–O. New ones: 10 Hf–O (1.96 to 2.43 Å).", "r²SCAN": 4.2}, {"member": "fluorinated monoclinic HfO₂(-111), with 18.3 F per nm²", "note": "In r²SCAN: The Kr is reflected, and keeps 3.49 eV (7.0% of its energy). Nothing else leaves within 550 fs. Once relaxed, atoms of the slab that have moved by over 1 Å: 1 F (it began 1.8 Å above the host's top). The furthest move is 1.08 Å. Bonds between its remaining atoms that are broken: 2 Hf–O and 1 Hf–F. New ones: 1 Hf–F (2.29 Å). Its own record lists a doubt.", "r²SCAN": 7.0}]}, {"quantity": "the projectile's greatest depth beneath the top layer of Hf atoms, in Å", "methods_and_checks": ["Each value is from one trajectory of a neutral atom into a slab at rest, by Born–Oppenheimer dynamics in VASP in the functional that is named. It hasn't been checked against measurements. That layer's height is the one above which the slab at rest has about one such atom per 30 Å²."], "members": [{"member": "bare monoclinic HfO₂(-111)", "note": "Its highest Hf, which is bonded to 6 O, lies 0.3 Å above that layer, and its highest atom of any kind 1.2 Å.", "r²SCAN": 1.44}, {"member": "fluorinated monoclinic HfO₂(-111), with 18.3 F per nm²", "note": "Its highest Hf, which is bonded to 3 O and 5 F, lies 0.3 Å above that layer, and its highest atom of any kind 2.1 Å. Its own record lists a doubt.", "r²SCAN": 0.04}]}, {"quantity": "the greatest kinetic energy of any of the slab's atoms, in eV", "methods_and_checks": ["Each value is from one trajectory of a neutral atom into a slab at rest, by Born–Oppenheimer dynamics in VASP in the functional that is named. It hasn't been checked against measurements."], "members": [{"member": "bare monoclinic HfO₂(-111)", "r²SCAN": 10.26}, {"member": "fluorinated monoclinic HfO₂(-111), with 18.3 F per nm²", "note": "Its own record lists a doubt.", "r²SCAN": 7.3}]}, {"quantity": "the potential energy at the step with the greatest force on the projectile, in eV", "methods_and_checks": ["Single points in VASP on structures from one r²SCAN trajectory for each member, counted from the slab at rest and the projectile far away. All the methods share those structures, and what an impact leaves is partly chance, so their agreement doesn't make a jump between members a trend. No such energy has been checked against a measurement."], "members": [{"member": "bare monoclinic HfO₂(-111)", "r²SCAN": 19.48, "r²SCAN+rVV10": 19.19, "PBEsol": 18.29, "RPBE": 20.38}, {"member": "fluorinated monoclinic HfO₂(-111), with 18.3 F per nm²", "note": "Its own record lists a doubt.", "r²SCAN": 20.73, "r²SCAN+rVV10": 20.41, "PBEsol": 19.52, "RPBE": 21.92}], "agreement": {"margin": 0.2, "all methods": {"on_each_member's_sign": {"agree": 2, "disagree": 0}, "on_each_pair's_order": {"agree": 1, "disagree": 0}}, "r²SCAN+rVV10 against r²SCAN": {"on_each_member's_sign": {"agree": 2, "disagree": 0}, "on_each_pair's_order": {"agree": 1, "disagree": 0}, "mean_difference": -0.305, "mean_absolute_difference_as_percent_of_the_mean_size": 1.5, "mean_absolute_difference_in_changes_between_members_as_percent_of_their_mean_size": 2.4}, "PBEsol against r²SCAN": {"on_each_member's_sign": {"agree": 2, "disagree": 0}, "on_each_pair's_order": {"agree": 1, "disagree": 0}, "mean_difference": -1.2, "mean_absolute_difference_as_percent_of_the_mean_size": 6.0, "mean_absolute_difference_in_changes_between_members_as_percent_of_their_mean_size": 1.6}, "RPBE against r²SCAN": {"on_each_member's_sign": {"agree": 2, "disagree": 0}, "on_each_pair's_order": {"agree": 1, "disagree": 0}, "mean_difference": 1.04, "mean_absolute_difference_as_percent_of_the_mean_size": 5.2, "mean_absolute_difference_in_changes_between_members_as_percent_of_their_mean_size": 23.2}}}, {"quantity": "the lasting energy of the relaxed slab and of all that left it, in eV", "methods_and_checks": ["Single points in VASP on structures from one r²SCAN trajectory for each member, counted from the slab at rest and the projectile far away. All the methods share those structures, and what an impact leaves is partly chance, so their agreement doesn't make a jump between members a trend. No such energy has been checked against a measurement. The periodic cells are small, which can change what leaves and the damage. Such cells were tested against much larger ones with Ar, on a learned potential. Where either cell lost an atom off its top, both lost as many in about 70%. The counts of broken bonds differed by 28% of their mean. Bonds are judged by distance."], "members": [{"member": "bare monoclinic HfO₂(-111)", "r²SCAN": 6.09, "r²SCAN+rVV10": 6.1, "PBEsol": 5.65, "RPBE": 5.48}, {"member": "fluorinated monoclinic HfO₂(-111), with 18.3 F per nm²", "note": "Its own record lists a doubt.", "r²SCAN": 0.34, "r²SCAN+rVV10": 0.41, "PBEsol": 0.39, "RPBE": -0.08}], "agreement": {"margin": 0.3, "all methods": {"on_each_member's_sign": {"agree": 1, "disagree": 0, "too_close_to_tell": 1}, "on_each_pair's_order": {"agree": 1, "disagree": 0}}, "r²SCAN+rVV10 against r²SCAN": {"on_each_member's_sign": {"agree": 2, "disagree": 0}, "on_each_pair's_order": {"agree": 1, "disagree": 0}, "mean_difference": 0.04, "mean_absolute_difference_as_percent_of_the_mean_size": 1.2, "mean_absolute_difference_in_changes_between_members_as_percent_of_their_mean_size": 1.0}, "PBEsol against r²SCAN": {"on_each_member's_sign": {"agree": 2, "disagree": 0}, "on_each_pair's_order": {"agree": 1, "disagree": 0}, "mean_difference": -0.195, "mean_absolute_difference_as_percent_of_the_mean_size": 7.6, "mean_absolute_difference_in_changes_between_members_as_percent_of_their_mean_size": 8.5}, "RPBE against r²SCAN": {"on_each_member's_sign": {"agree": 1, "disagree": 0, "too_close_to_tell": 1}, "on_each_pair's_order": {"agree": 1, "disagree": 0}, "mean_difference": -0.515, "mean_absolute_difference_as_percent_of_the_mean_size": 16.0, "mean_absolute_difference_in_changes_between_members_as_percent_of_their_mean_size": 3.3}}}]}